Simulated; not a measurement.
{"formula": "CaYCo4P4", "space_group": "P4/mmm", "property": "Bader charges", "method": {"name": "r²SCAN, with Bader's analysis of the density", "program": "our DFT code", "known_error": "In our tests on over 100 crystals, our DFT code's and VASP's mean charges of an element differed by 0.01 e in the median, and by about 0.3 e at most, in perchlorates, where our DFT code's match a calculation with all the electrons."}, "notes": ["Sites are numbered by element in the order of the structure's list, and are given only where an element's atoms differ by 0.05 e or more.", "A Bader charge is not an oxidation state: in a salt it's usually smaller, and in an alloy it also counts how the atoms share the space.", "Our own script averages the atoms' charges, and gives any maximum of the density on a bond between two like atoms of a non-metal or metalloid to those atoms.", "Electrons between the atoms, as in an electride, count as an atom's unless the density has a maximum there.", "The remaining notes are on the crystal's structure and ground state.", "r²SCAN can give a metal moments that are too large, or that the real one lacks, and can choose the wrong order."], "values": {"mean_charges_e": {"Ca": 1.37, "Y": 1.72, "Co": 0.02, "P": -0.79}, "charges_of_unlike_sites_e": {"P1": -0.82, "P2": -0.76}, "mean_basin_volumes_Å3": {"Ca": 11.8, "Y": 13.7, "Co": 11.5, "P": 16.7}}, "structure": {"cell": {"a": 3.84, "c": 9.391}, "sites": [["Ca", "1a", 0, 0, 0], ["Y", "1d", 0.5, 0.5, 0.5], ["Co", "4i", 0, 0.5, 0.2524], ["P", "2g", 0, 0, 0.3698], ["P", "2h", 0.5, 0.5, 0.1315]], "relaxed_in": "r²SCAN", "starting_structure": "a guess, made by putting other elements into another crystal's structure, and relaxing or resizing it with learned potentials"}, "ground_state": {"method": "r²SCAN", "program": "our DFT code", "energy_above_hull_meV_per_atom": 0, "magnetic_order": "ferromagnetic"}, "run_times": {"this_property": ["Our DFT code, r²SCAN single point with Bader charges (10 atoms, 648 k-points, spin-polarised): 81 s on 4 vCPUs (AMD EPYC)."]}}